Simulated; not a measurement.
{"formula": "RbCr3Te5", "space_group": "C2/m", "property": "magnetic ground state among collinear orders", "method": {"name": "r²SCAN+rVV10", "program": "dft", "known_error": "On insulators without a U in our tests, it told rightly whether a magnet has a net moment or is an antiferromagnet in 124 of 135, missed measured ordered moments by 0.4 μB on average, and gave an order to 9 of 22 that really have none. Its competing phases and elements may have used any of our builds. Put on one zero, their energies agreed within 0.13 meV per atom in nine of ten, but about one magnetic run in fifty ended in another state."}, "notes": ["The moments are spins alone, and a site's is that within a sphere whose radius is about 0.4 of its atom's shortest bond.", "A label such as Cr1 counts that element's sites, in the structure's order.", "The values with spin–orbit coupling rest on a further run, with no atom moved and the spins started along c. All the others leave it out."], "caution": "Some of these results are doubtful; see the notes after them.", "values": {"magnetic_order": "ferrimagnetic", "kind_of_order_is_decided_in_this_method": false, "net_moment_μB_per_formula_unit": 3.0, "magnetisation_T": 0.14, "site_moments_μB": {"Cr1": 3.17, "Cr2": 3.14, "Cr3": -3.13, "Cr4": 3.17, "Te1": -0.06, "Te2": -0.16, "Te3": 0.16, "Te4": -0.13, "Te5": -0.08}, "with_spin_orbit": {"sizes_of_spin_moments_μB": {"Cr": 3.16, "Te": {"from": 0.06, "to": 0.16}}, "net_spin_moment_μB_per_formula_unit": 3.02}, "without_it_on_the_same_k_points": {"sizes_of_spin_moments_μB": {"Cr": 3.15, "Te": {"from": 0.06, "to": 0.16}}, "net_spin_moment_μB_per_formula_unit": 3.0}, "list_of_orders": [{"order": "parallel spins", "energy_meV_per_magnetic_atom": 0}, {"order": "the ground state's order (spins opposed in all of the Cr3–Cr4 pairs at 3.23 Å, none of the Cr3–Cr3 pairs at 3.88 Å, none of the Cr2–Cr4 pairs at 3.93 Å, all of the Cr2–Cr3 pairs at 4.98 Å and all of the Cr3–Cr4 pairs at 5.16 Å)", "energy_meV_per_magnetic_atom": 5.6}, {"order": "spins opposed in half of the Cr3–Cr4 pairs at 3.23 Å, half of the Cr3–Cr3 pairs at 3.88 Å, none of the Cr2–Cr4 pairs at 3.93 Å, half of the Cr2–Cr3 pairs at 4.98 Å and half of the Cr3–Cr4 pairs at 5.16 Å", "energy_meV_per_magnetic_atom": 13.1}]}, "structure": {"cell": {"a": 21.558, "b": 4.03, "c": 13.945, "beta": 123.43}, "sites": [["Rb", "4i", 0.2473, 0, 0.3372], ["Cr", "2a", 0, 0, 0], ["Cr", "2c", 0, 0, 0.5], ["Cr", "4i", 0.3379, 0, 0.1139], ["Cr", "4i", 0.4896, 0, 0.7346], ["Te", "4i", 0.0762, 0, 0.8953], ["Te", "4i", 0.0929, 0, 0.4168], ["Te", "4i", 0.246, 0, 0.8837], ["Te", "4i", 0.418, 0, 0.8461], ["Te", "4i", 0.4218, 0, 0.3514]], "relaxed_in": "r²SCAN+rVV10", "starting_structure": "a guess, made by putting other elements into another crystal's structure, and relaxing or resizing it with learned potentials"}, "ground_state": {"method": "r²SCAN+rVV10", "program": "dft", "energy_above_hull_meV_per_atom": 0}, "notes_on_the_results": {"notes": ["By their coarse meshes of k-points, the list's energies can be several meV off.", "The magnetic order is undecided, since the lowest states are too close to rank with confidence. One of them has a net moment of 9.0 μB per formula unit, and the values are for another. Spins are opposed in all of the Cr3–Cr4 pairs at 3.10 Å and in none of the Cr3–Cr3 pairs at 3.91 Å.", "This is the lowest state found from 30 collinear starts. The list's distances and energies, per Cr, are from rougher runs with fewer k-points, on the structure relaxed from parallel spins. With the two compared states relaxed and with the full k-points, this state lies 0.1 meV per Cr below parallel spins. The gap depends on the order: in r²SCAN+rVV10 and on the same k-points, another state, with a net moment of 9.0 μB per formula unit, has no gap. The list leaves out further states, from +17.1 up.", "Calculated moments can open a gap as narrow as this crystal's in one that is really a metal, as r²SCAN's do in TaSe₂, though a real gap may also be wider."]}}